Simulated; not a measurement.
{"material": "I4/m CsAgO(110) on P-3m1 PtS₂(0001)", "family": "junctions of semiconductors and insulators", "design": {"substrate": "PtS2", "film": "CsAgO", "fit": 1}, "method": "One abrupt interface between two stoichiometric slabs in vacuum, at 0 K, with the film strained to the substrate. Indices are on the axes of each space group's standard setting. Each crystal was relaxed beforehand in r²SCAN+rVV10 in VASP. The learned potential PET-MAD ranked its faces and endings, and with D3 chose the arrangement, and but for magnetic metals and some other magnets set the film's thinning and inner displacements and each slab's far face, which DFT holds as they are. r²SCAN+rVV10 in our DFT code (PAW, 480 eV, dipole correction) relaxed up to 6 Å on each side of the interface, and the same atoms of each slab alone, for up to three pairs of endings. The values are those of the pair with the highest work of separation less the cost of its two cuts, which is the potential's less what the bare slabs gain in DFT. Band edges are those of the unstrained bulk crystals in HSE06, plus any spin–orbit shift from r²SCAN in VASP, lined up by the atoms' potentials in each slab's middle, and followed to the interface along any field there.", "check_against_measurements": {"summary": "The valence offsets were compared with published measurements on 103 pairs, whatever face was measured, and the conduction offsets on 40, many of them derived from measured gaps. They were 0.91 and 0.93 eV off (root mean square). Half of the valence offsets were within 0.38 eV, but 19 missed by over 1 eV, and the worst by 3.9 eV. Sorted afterwards, those with a face that is said to be made neutral by a partly filled plane, or with a warning of a field, did no better than predicting no change, and those with a gap of over 6 eV were about 1.2 eV off. The work and the dipole are unchecked. About a fifth of the library was added after this comparison: most of its magnets, ordered alloys and semimetals, every crystal of over 24 atoms, and those with Pr, Nd or a noble gas.", "properties": {"valence offset": {"bar": "missed, with a mean error in a change of 0.92 eV, against a bar of 0.35 and 1.76 for predicting no change", "least_change_taken_as_resolved": "0.95 eV"}, "conduction offset": {"bar": "missed, with a mean error in a change of 0.70 eV, against a bar of 0.35 and 1.42 for predicting no change", "least_change_taken_as_resolved": "0.95 eV"}}}, "known_limit": "Our DFT code often warns that a k-mesh, which is shifted off Γ, lacks the crystal's symmetry. For 107 bulk crystals with that warning, the HSE06 gaps were within 0.1 eV of VASP's. Its effect on the slabs is untested.", "warnings": ["Nothing tests how far the two crystals would react in time, or whether this interface could be grown. Other faces, endings or oxygen contents can give very different values."], "caution": "Some of these results are doubtful; see the notes after them.", "substrate": {"formula": "PtS2", "space_group": "P-3m1", "lattice_lengths_A": [3.556, 3.556, 5.094], "face": "(0001)", "cells_in_the_ending": 1, "outer_planes_before_relaxing": "S, Pt at 1.2 Å, S at 2.5 Å", "on_the_relaxed_bare_face": "each element's outermost atom lies at a depth of 0.0 Å for S and 1.2 Å for Pt", "hse06_gap_eV": 1.2, "r2scan_rvv10_gap_without_spin_orbit_coupling_eV": 0.73, "spin_orbit_coupling_included": true, "bare_ionisation_energy_eV": 5.98, "bare_electron_affinity_eV": 4.78}, "film": {"formula": "CsAgO", "space_group": "I4/m", "lattice_lengths_A": [10.12, 10.12, 6.149], "face": "(110)", "cells_in_the_ending": 1, "outer_planes_before_relaxing": "Cs₂AgO₂, Ag₂ at 2.2 Å", "on_the_relaxed_bare_face": "each element's outermost atom lies at a depth of 0.0 Å for Cs, 0.3 Å for Ag and 0.3 Å for O", "note": "The lattice lengths are the unstrained crystal's, and the bare levels the strained film's.", "hse06_gap_eV": 2.73, "r2scan_rvv10_gap_without_spin_orbit_coupling_eV": 1.8, "spin_orbit_coupling_included": true, "bare_ionisation_energy_eV": 3.78, "bare_electron_affinity_eV": 1.04}, "fit": "2 cells of CsAgO(110) on 8 of PtS₂(0001), with [001] along [1-100], in 87.6 Å² and 192 atoms; the film is strained by +0.2% and −0.6% in the plane and +0.4% along its normal", "values": {"valence_offset_eV": 0.21, "conduction_offset_eV": 1.74, "work_of_separation_J_per_m2": 0.36, "shortest_distance_across_A": 3.52, "interface_dipole_eV": -1.99, "alignment": "staggered (type II), with the lower conduction edge in PtS₂ and the higher valence edge in CsAgO"}, "standard_errors": {"valence_offset_eV": 0.2, "conduction_offset_eV": 0.2, "interface_dipole_eV": 0.2}, "definitions": {"valence_offset_eV": "The film's valence edge less the substrate's.", "conduction_offset_eV": "The film's conduction edge less the substrate's.", "work_of_separation_J_per_m2": "The energy to part the interface into two relaxed slabs, with the film still strained.", "shortest_distance_across_A": "The shortest distance between an atom of the substrate and one of the film.", "interface_dipole_eV": "How far joining raises the film's levels against the substrate's, from where a common vacuum level puts them.", "standard_errors": "Rough allowances for tied endings, a field in a slab, charge in r²SCAN's bands or a semimetal's gap on the k-mesh. They aren't statistical, and leave out the method's own error."}, "search": ["the learned potential PET-MAD, with D3's dispersion, relaxed 32 placings, and has a work of separation of 0.52 J/m² for this one", "PtS₂ ends, before relaxing and in one cell of its face, in S, Pt at 1.2 Å, S at 2.5 Å", "CsAgO ends, before relaxing and in one cell of its face, in Cs₂AgO₂, Ag₂ at 2.2 Å"], "other_endings": [], "bonding": "shortest distance across 3.52 Å (Cs–S, the film's atom first); contacts within 1.17 times their covalent radii and 0.7 Å of both atoms' shortest: Cs–S 13.7 per nm² at 3.52–4.07 Å", "structure": {"cell_A": [[0.0, 6.159, 0.0], [-14.224, 0.0, 0.0], [0.0, 0.0, 60.48]], "symbols": "S Pt S S Pt S S Pt S S Pt S S Pt S S Pt S S Pt S S Pt S S Pt S S Pt S S Pt S S Pt S S Pt S S Pt S S Pt S S Pt S S Pt S S Pt S S Pt S S Pt S S Pt S S Pt S S Pt S S Pt S S Pt S S Pt S S Pt S S Pt S S Pt S S Pt S S Pt S S Pt S S Pt S S Pt S S Pt S S Pt S S Pt S S Pt S S Pt S S Pt S Cs Cs O Ag O Ag Ag O Ag O Cs Cs Cs Cs O Ag O Ag Ag O Ag O Cs Cs Cs Cs O Ag O Ag Ag O Ag O Cs Cs Cs Cs O Ag O Ag Ag O Ag O Cs Cs Cs Cs O Ag O Ag Ag O Ag O Cs Cs Cs Cs O Ag O Ag Ag O Ag O Cs Cs", "substrate_atoms": 120, "positions_from_the_learned_potential_A": [[-8.89, 1.02, 7.71], [-10.67, 6.15, 8.94], [-10.67, 2.05, 10.16], [-8.89, 1.03, 12.79], [-10.67, -0.0, 14.01], [-10.67, 2.05, 15.24], [-8.89, 1.03, 17.88], [-10.67, -0.0, 19.11], [-10.67, 2.05, 20.33], [-8.89, 1.03, 22.98], [-10.67, -0.0, 24.2], [-10.67, 2.05, 25.43], [-8.89, 1.01, 28.11], [-10.66, 6.15, 29.33], [-10.67, 2.05, 30.57], [-10.67, 4.1, 7.71], [-12.45, 3.07, 8.94], [-12.45, 5.13, 10.16], [-10.67, 4.11, 12.79], [-12.45, 3.08, 14.01], [-12.45, 5.13, 15.24], [-10.67, 4.11, 17.88], [-12.45, 3.08, 19.11], [-12.45, 5.13, 20.33], [-10.67, 4.11, 22.98], [-12.45, 3.08, 24.2], [-12.45, 5.13, 25.43], [-10.67, 4.1, 28.12], [-12.44, 3.08, 29.34], [-12.44, 5.13, 30.57], [-5.34, 1.02, 7.71], [-7.12, 6.15, 8.94], [-7.12, 2.05, 10.16], [-5.33, 1.03, 12.79], [-7.11, -0.0, 14.01], [-7.11, 2.05, 15.24], [-5.33, 1.03, 17.88], [-7.11, -0.0, 19.11], [-7.11, 2.05, 20.33], [-5.33, 1.03, 22.98], [-7.11, -0.0, 24.2], [-7.11, 2.05, 25.43], [-5.33, 1.02, 28.12], [-7.11, 6.14, 29.33], [-7.12, 2.03, 30.55], [-7.12, 4.1, 7.71], [-8.89, 3.07, 8.94], [-8.89, 5.13, 10.16], [-7.11, 4.11, 12.79], [-8.89, 3.08, 14.01], [-8.89, 5.13, 15.24], [-7.11, 4.11, 17.88], [-8.89, 3.08, 19.11], [-8.89, 5.13, 20.33], [-7.11, 4.11, 22.98], [-8.89, 3.08, 24.2], [-8.89, 5.13, 25.43], [-7.11, 4.09, 28.11], [-8.89, 3.06, 29.33], [-8.88, 5.1, 30.55], [-1.78, 1.02, 7.71], [-3.56, 6.15, 8.94], [-3.56, 2.05, 10.16], [-1.78, 1.03, 12.79], [-3.56, -0.0, 14.01], [-3.56, 2.05, 15.24], [-1.78, 1.03, 17.88], [-3.56, -0.0, 19.11], [-3.56, 2.05, 20.33], [-1.78, 1.03, 22.98], [-3.56, -0.0, 24.2], [-3.56, 2.05, 25.43], [-1.78, 1.03, 28.12], [-3.55, 6.16, 29.34], [-3.56, 2.06, 30.57], [-3.56, 4.1, 7.71], [-5.34, 3.07, 8.94], [-5.34, 5.13, 10.16], [-3.56, 4.11, 12.79], [-5.33, 3.08, 14.01], [-5.33, 5.13, 15.24], [-3.56, 4.11, 17.88], [-5.33, 3.08, 19.11], [-5.33, 5.13, 20.33], [-3.56, 4.11, 22.98], [-5.33, 3.08, 24.2], [-5.33, 5.13, 25.43], [-3.56, 4.11, 28.12], [-5.33, 3.07, 29.33], [-5.33, 5.13, 30.57], [-12.45, 1.02, 7.71], [-0.0, 6.15, 8.94], [-0.0, 2.05, 10.16], [-12.45, 1.03, 12.79], [0.0, 0.0, 14.01], [-0.0, 2.05, 15.24], [-12.45, 1.03, 17.88], [0.0, 0.0, 19.11], [-0.0, 2.05, 20.33], [-12.45, 1.03, 22.98], [0.0, 0.0, 24.2], [-0.0, 2.05, 25.43], [-12.44, 1.03, 28.12], [-14.22, 0.0, 29.33], [-0.01, 2.06, 30.56], [-0.0, 4.1, 7.71], [-1.78, 3.07, 8.94], [-1.78, 5.13, 10.16], [-0.0, 4.11, 12.79], [-1.78, 3.08, 14.01], [-1.78, 5.13, 15.24], [-0.0, 4.11, 17.88], [-1.78, 3.08, 19.11], [-1.78, 5.13, 20.33], [-0.0, 4.11, 22.98], [-1.78, 3.08, 24.2], [-1.78, 5.13, 25.43], [-14.22, 4.11, 28.12], [-1.78, 3.09, 29.33], [-1.77, 5.14, 30.56], [-2.17, 3.53, 52.77], [-13.79, 0.45, 52.77], [-2.38, 0.44, 52.4], [-11.54, 3.53, 52.42], [-13.59, 3.54, 52.39], [-2.37, 0.44, 50.36], [-13.6, 3.52, 50.35], [-2.38, 0.44, 48.31], [-4.42, 0.44, 48.3], [-13.58, 3.52, 48.3], [-2.28, 3.52, 48.18], [-13.68, 0.44, 48.17], [-2.28, 0.43, 45.35], [-13.69, 3.52, 45.34], [-2.39, 3.52, 45.22], [-11.55, 0.43, 45.22], [-13.59, 0.43, 45.21], [-2.38, 3.51, 43.18], [-13.59, 0.44, 43.16], [-2.38, 3.52, 41.13], [-4.42, 3.52, 41.12], [-13.58, 0.44, 41.11], [-2.28, 0.44, 41.0], [-13.68, 3.52, 40.99], [-2.28, 3.51, 38.16], [-13.69, 0.44, 38.16], [-2.4, 0.43, 38.11], [-11.54, 3.51, 38.1], [-13.58, 3.51, 38.1], [-2.42, 0.41, 36.05], [-13.57, 3.5, 36.04], [-2.41, 0.4, 34.03], [-4.44, 0.51, 33.92], [-13.58, 3.49, 34.03], [-2.18, 3.48, 33.57], [-13.82, 0.39, 33.57], [-9.28, 0.45, 52.77], [-6.68, 3.53, 52.77], [-9.49, 3.52, 52.4], [-4.43, 0.45, 52.42], [-6.48, 0.46, 52.39], [-9.48, 3.52, 50.36], [-6.48, 0.44, 50.35], [-9.49, 3.52, 48.31], [-11.53, 3.52, 48.3], [-6.47, 0.44, 48.3], [-9.39, 0.44, 48.18], [-6.57, 3.52, 48.17], [-9.39, 3.51, 45.35], [-6.58, 0.44, 45.34], [-9.5, 0.44, 45.22], [-4.43, 3.51, 45.22], [-6.48, 3.51, 45.21], [-9.49, 0.43, 43.18], [-6.48, 3.52, 43.16], [-9.49, 0.44, 41.13], [-11.53, 0.44, 41.12], [-6.47, 3.52, 41.11], [-9.39, 3.52, 41.0], [-6.57, 0.44, 40.99], [-9.39, 0.43, 38.16], [-6.58, 3.52, 38.16], [-9.5, 3.51, 38.1], [-4.44, 0.43, 38.1], [-6.48, 0.43, 38.1], [-9.52, 3.58, 36.04], [-6.46, 0.52, 36.04], [-9.52, 3.66, 34.03], [-11.55, 3.58, 33.91], [-6.47, 0.62, 34.03], [-9.28, 0.61, 33.51], [-6.7, 3.69, 33.51]], "relaxed_positions_A": [[-8.89, 1.02, 7.71], [-10.67, 6.15, 8.94], [-10.67, 2.05, 10.16], [-8.89, 1.03, 12.79], [-10.67, 0.0, 14.01], [-10.67, 2.05, 15.24], [-8.89, 1.03, 17.88], [-10.67, 0.0, 19.11], [-10.67, 2.05, 20.33], [-8.89, 1.03, 22.98], [-10.67, 0.0, 24.2], [-10.67, 2.05, 25.43], [-8.89, 1.02, 28.09], [-10.67, 6.15, 29.32], [-10.67, 2.05, 30.57], [-10.67, 4.1, 7.71], [-12.45, 3.07, 8.94], [-12.45, 5.13, 10.16], [-10.67, 4.11, 12.79], [-12.45, 3.08, 14.01], [-12.45, 5.13, 15.24], [-10.67, 4.11, 17.88], [-12.45, 3.08, 19.11], [-12.45, 5.13, 20.33], [-10.67, 4.11, 22.98], [-12.45, 3.08, 24.2], [-12.45, 5.13, 25.43], [-10.67, 4.1, 28.1], [-12.45, 3.08, 29.33], [-12.44, 5.13, 30.57], [-5.34, 1.02, 7.71], [-7.12, 6.15, 8.94], [-7.12, 2.05, 10.16], [-5.33, 1.03, 12.79], [-7.11, 0.0, 14.01], [-7.11, 2.05, 15.24], [-5.33, 1.03, 17.88], [-7.11, 0.0, 19.11], [-7.11, 2.05, 20.33], [-5.33, 1.03, 22.98], [-7.11, 0.0, 24.2], [-7.11, 2.05, 25.43], [-5.33, 1.02, 28.1], [-7.11, 6.15, 29.31], [-7.12, 2.03, 30.54], [-7.12, 4.1, 7.71], [-8.89, 3.07, 8.94], [-8.89, 5.13, 10.16], [-7.11, 4.11, 12.79], [-8.89, 3.08, 14.01], [-8.89, 5.13, 15.24], [-7.11, 4.11, 17.88], [-8.89, 3.08, 19.11], [-8.89, 5.13, 20.33], [-7.11, 4.11, 22.98], [-8.89, 3.08, 24.2], [-8.89, 5.13, 25.43], [-7.11, 4.1, 28.09], [-8.89, 3.07, 29.31], [-8.88, 5.11, 30.54], [-1.78, 1.02, 7.71], [-3.56, 6.15, 8.94], [-3.56, 2.05, 10.16], [-1.78, 1.03, 12.79], [-3.56, 0.0, 14.01], [-3.56, 2.05, 15.24], [-1.78, 1.03, 17.88], [-3.56, 0.0, 19.11], [-3.56, 2.05, 20.33], [-1.78, 1.03, 22.98], [-3.56, 0.0, 24.2], [-3.56, 2.05, 25.43], [-1.79, 1.03, 28.1], [-3.56, 6.16, 29.33], [-3.56, 2.05, 30.57], [-3.56, 4.1, 7.71], [-5.34, 3.07, 8.94], [-5.34, 5.13, 10.16], [-3.56, 4.11, 12.79], [-5.33, 3.08, 14.01], [-5.33, 5.13, 15.24], [-3.56, 4.11, 17.88], [-5.33, 3.08, 19.11], [-5.33, 5.13, 20.33], [-3.56, 4.11, 22.98], [-5.33, 3.08, 24.2], [-5.33, 5.13, 25.43], [-3.56, 4.11, 28.11], [-5.33, 3.07, 29.32], [-5.33, 5.13, 30.57], [-12.45, 1.02, 7.71], [-0.0, 6.15, 8.94], [-0.0, 2.05, 10.16], [-12.45, 1.03, 12.79], [0.0, 0.0, 14.01], [0.0, 2.05, 15.24], [-12.45, 1.03, 17.88], [0.0, 0.0, 19.11], [0.0, 2.05, 20.33], [-12.45, 1.03, 22.98], [0.0, 0.0, 24.2], [0.0, 2.05, 25.43], [-12.44, 1.03, 28.11], [-14.22, 0.0, 29.32], [-0.01, 2.06, 30.56], [-0.0, 4.1, 7.71], [-1.78, 3.07, 8.94], [-1.78, 5.13, 10.16], [0.0, 4.11, 12.79], [-1.78, 3.08, 14.01], [-1.78, 5.13, 15.24], [0.0, 4.11, 17.88], [-1.78, 3.08, 19.11], [-1.78, 5.13, 20.33], [0.0, 4.11, 22.98], [-1.78, 3.08, 24.2], [-1.78, 5.13, 25.43], [-14.21, 4.11, 28.1], [-1.78, 3.08, 29.32], [-1.77, 5.14, 30.56], [-2.17, 3.54, 52.76], [-13.8, 0.47, 52.76], [-2.38, 0.46, 52.39], [-11.55, 3.55, 52.41], [-13.6, 3.55, 52.38], [-2.38, 0.46, 50.35], [-13.6, 3.54, 50.34], [-2.38, 0.46, 48.3], [-4.43, 0.46, 48.29], [-13.58, 3.53, 48.29], [-2.28, 3.53, 48.17], [-13.69, 0.46, 48.16], [-2.29, 0.44, 45.34], [-13.7, 3.53, 45.33], [-2.4, 3.53, 45.21], [-11.55, 0.45, 45.21], [-13.59, 0.45, 45.2], [-2.39, 3.52, 43.17], [-13.59, 0.45, 43.15], [-2.38, 3.54, 41.12], [-4.43, 3.54, 41.1], [-13.58, 0.45, 41.1], [-2.28, 0.45, 40.99], [-13.69, 3.54, 40.98], [-2.29, 3.52, 38.15], [-13.7, 0.45, 38.15], [-2.4, 0.44, 38.05], [-11.55, 3.52, 38.06], [-13.59, 3.53, 38.04], [-2.42, 0.42, 36.0], [-13.57, 3.51, 35.99], [-2.41, 0.4, 33.97], [-4.44, 0.49, 33.88], [-13.58, 3.48, 33.97], [-2.17, 3.48, 33.64], [-13.81, 0.4, 33.63], [-9.29, 0.46, 52.76], [-6.69, 3.55, 52.76], [-9.49, 3.54, 52.39], [-4.44, 0.47, 52.41], [-6.49, 0.47, 52.38], [-9.49, 3.54, 50.35], [-6.49, 0.46, 50.34], [-9.5, 3.54, 48.3], [-11.54, 3.54, 48.29], [-6.47, 0.45, 48.29], [-9.4, 0.45, 48.17], [-6.58, 3.54, 48.16], [-9.4, 3.52, 45.34], [-6.58, 0.45, 45.33], [-9.51, 0.45, 45.21], [-4.44, 3.53, 45.21], [-6.48, 3.53, 45.2], [-9.5, 0.44, 43.17], [-6.48, 3.53, 43.15], [-9.5, 0.46, 41.12], [-11.54, 0.46, 41.1], [-6.47, 3.53, 41.1], [-9.4, 3.53, 40.99], [-6.58, 0.46, 40.98], [-9.4, 0.44, 38.15], [-6.58, 3.53, 38.15], [-9.51, 3.52, 38.05], [-4.44, 0.44, 38.06], [-6.48, 0.45, 38.05], [-9.52, 3.58, 36.0], [-6.46, 0.51, 36.0], [-9.51, 3.65, 33.97], [-11.54, 3.57, 33.88], [-6.48, 0.58, 33.97], [-9.3, 0.57, 33.64], [-6.69, 3.65, 33.64]], "largest_force_eV_per_A": 0.015}, "notes_on_the_results": {"warnings": ["In r²SCAN's narrower gaps the two crystals' bands overlap, so charge that passes between them may make the offsets too small."]}, "run_times": ["structure search with the learned potential PET-MAD and D3 (192 atoms): 331 s on 16 vCPUs (AMD EPYC).", "r²SCAN+rVV10 potentials and edges of a bulk crystal in our DFT code, 2 runs (3 to 12 atoms): 4 to 8 s each on 16 vCPUs (AMD EPYC).", "HSE06 band edges of a bulk crystal in our DFT code, 2 runs (3 to 12 atoms): 6 to 19 s each on 16 vCPUs (AMD EPYC, Intel Xeon).", "r²SCAN+rVV10 relaxation of a slab in our DFT code, 3 runs (72 to 192 atoms): 65 to 1,951 s each on 16 vCPUs (Intel Xeon).", "r²SCAN+rVV10 single point of a slab in our DFT code, 3 runs (72 to 192 atoms): 61 to 650 s each on 16 vCPUs (AMD EPYC, Intel Xeon)."]}